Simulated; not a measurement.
{"material": "Cm InGa₃N₄(010) [wurtzite (11-20)] on P6₃mc InN(10-10)", "family": "junctions of semiconductors and insulators", "design": {"substrate": "InN", "film": "InGa3N4", "fit": 1}, "method": "One abrupt interface between two stoichiometric slabs in vacuum, at 0 K, with the film strained to the substrate. Indices are on the axes of each space group's standard setting. Each crystal was relaxed beforehand in r²SCAN+rVV10 in VASP. The learned potential PET-MAD ranked its faces and endings, and with D3 chose the arrangement, and but for magnetic metals and some other magnets set the film's thinning and inner displacements and each slab's far face, which DFT holds as they are. r²SCAN+rVV10 in our DFT code (PAW, 480 eV, dipole correction) relaxed up to 6 Å on each side of the interface, and the same atoms of each slab alone, for up to three pairs of endings. The values are those of the pair with the highest work of separation less the cost of its two cuts, which is the potential's less what the bare slabs gain in DFT. Band edges are those of the unstrained bulk crystals in HSE06, plus any spin–orbit shift from r²SCAN in VASP, lined up by the atoms' potentials in each slab's middle, and followed to the interface along any field there.", "check_against_measurements": {"summary": "The valence offsets were compared with published measurements on 103 pairs, whatever face was measured, and the conduction offsets on 40, many of them derived from measured gaps. They were 0.91 and 0.93 eV off (root mean square). Half of the valence offsets were within 0.38 eV, but 19 missed by over 1 eV, and the worst by 3.9 eV. Sorted afterwards, those with a face that is said to be made neutral by a partly filled plane, or with a warning of a field, did no better than predicting no change, and those with a gap of over 6 eV were about 1.2 eV off. The work and the dipole are unchecked. About a fifth of the library was added after this comparison: most of its magnets, ordered alloys and semimetals, every crystal of over 24 atoms, and those with Pr, Nd or a noble gas.", "properties": {"valence offset": {"bar": "missed, with a mean error in a change of 0.92 eV, against a bar of 0.35 and 1.76 for predicting no change", "least_change_taken_as_resolved": "0.95 eV"}, "conduction offset": {"bar": "missed, with a mean error in a change of 0.70 eV, against a bar of 0.35 and 1.42 for predicting no change", "least_change_taken_as_resolved": "0.95 eV"}}}, "known_limit": "Our DFT code often warns that a k-mesh, which is shifted off Γ, lacks the crystal's symmetry. For 107 bulk crystals with that warning, the HSE06 gaps were within 0.1 eV of VASP's. Its effect on the slabs is untested.", "warnings": ["InGa₃N₄ is a small ordered cell, which stands for a crystal whose mixed atoms are usually disordered. Its gap and band edges may differ from a random one's by a few tenths of an eV.", "Nothing tests how far the two crystals would react in time, or whether this interface could be grown. Other faces, endings or oxygen contents can give very different values."], "caution": "Some of these results are doubtful; see the notes after them.", "substrate": {"formula": "InN", "space_group": "P6_3mc", "lattice_lengths_A": [3.54, 3.54, 5.723], "face": "(10-10)", "cells_in_the_ending": 1, "outer_planes_before_relaxing": "InN, InN at 1.0 Å", "on_the_relaxed_bare_face": "each element's outermost atom lies at a depth of 0.0 Å for N and 0.3 Å for In", "hse06_gap_eV": 0.68, "r2scan_rvv10_gap_without_spin_orbit_coupling_eV": 0.04, "spin_orbit_coupling_included": true, "bare_ionisation_energy_eV": 5.9, "bare_electron_affinity_eV": 5.21}, "film": {"formula": "InGa3N4", "space_group": "Cm", "lattice_lengths_A": [12.058, 3.263, 5.677], "face": "(010)", "cells_in_the_ending": 1, "outer_planes_before_relaxing": "InGa₃N₄, InGa₃N₄ at 1.6 Å", "on_the_relaxed_bare_face": "each element's outermost atom lies at a depth of 0.0 Å for N, 0.1 Å for In and 0.4 Å for Ga", "note": "The lattice lengths are the unstrained crystal's, and the bare levels the strained film's.", "hse06_gap_eV": 2.19, "r2scan_rvv10_gap_without_spin_orbit_coupling_eV": 1.36, "spin_orbit_coupling_included": true, "bare_ionisation_energy_eV": 6.18, "bare_electron_affinity_eV": 3.99}, "fit": "1 cell of InGa₃N₄(010) on 3 of InN(10-10), with [001] along [0001], in 60.8 Å² and 208 atoms; the film is strained by +0.9% and −0.5% in the plane and −0.1% along its normal", "values": {"valence_offset_eV": -0.32, "conduction_offset_eV": 1.18, "work_of_separation_J_per_m2": 1.84, "shortest_distance_across_A": 1.57, "interface_dipole_eV": -0.04, "alignment": "straddling (type I), with the lower conduction edge in InN and the higher valence edge in InN"}, "standard_errors": {}, "definitions": {"valence_offset_eV": "The film's valence edge less the substrate's.", "conduction_offset_eV": "The film's conduction edge less the substrate's.", "work_of_separation_J_per_m2": "The energy to part the interface into two relaxed slabs, with the film still strained.", "shortest_distance_across_A": "The shortest distance between an atom of the substrate and one of the film.", "interface_dipole_eV": "How far joining raises the film's levels against the substrate's, from where a common vacuum level puts them."}, "search": ["the learned potential PET-MAD, with D3's dispersion, relaxed 32 placings, and has a work of separation of 1.79 J/m² for this one", "InN ends, before relaxing and in one cell of its face, in InN, InN at 1.0 Å", "InGa₃N₄ ends, before relaxing and in one cell of its face, in InGa₃N₄, InGa₃N₄ at 1.6 Å", "InGa₃N₄'s indices are on its ordered cell's axes, and its (010) is the (11-20) face of its parent wurtzite"], "other_endings": [], "bonding": "shortest distance across 1.57 Å (N–N, the film's atom first); contacts within 1.17 times their covalent radii and 0.7 Å of both atoms' shortest: N–N 1.6 per nm² at 1.57 Å, Ga–N 1.6 per nm² at 1.95 Å, In–N 1.6 per nm² at 2.13 Å, N–In 3.3 per nm² at 2.22 Å, Ga–In 1.6 per nm² at 2.46 Å", "structure": {"cell_A": [[0.0, 5.723, 0.0], [-10.621, 0.0, 0.0], [0.0, 0.0, 60.48]], "symbols": "In N In N In N In N In N In N In N In N In N In N In N In N In N In N In N In N In N In N In N In N In N In N In N In N In N In N In N In N In N In N In N In N In N In N In N In N In N In N In N In N In N In N In N In N In N In N In N In N In Ga Ga Ga N N N N In Ga Ga Ga N N N N In Ga Ga Ga N N N N In Ga Ga Ga N N N N In Ga Ga Ga N N N N In Ga Ga Ga N N N N In Ga Ga Ga N N N N In Ga Ga Ga N N N N In Ga Ga Ga N N N N In Ga Ga Ga N N N N In Ga Ga Ga N N N N In Ga Ga Ga N N N N In Ga Ga Ga N N N N In Ga Ga Ga N N N N", "substrate_atoms": 96, "positions_from_the_learned_potential_A": [[-5.31, 5.55, 7.68], [-5.31, 3.54, 7.39], [-7.08, 2.88, 8.32], [-7.08, 0.72, 8.4], [-3.54, 5.71, 10.5], [-3.54, 3.56, 10.44], [-5.31, 2.89, 11.45], [-5.31, 0.71, 11.46], [-5.31, 0.01, 13.51], [-5.31, 3.57, 13.51], [-7.08, 2.87, 14.53], [-7.08, 0.7, 14.53], [-3.54, 0.01, 16.58], [-3.54, 3.57, 16.58], [-5.31, 2.87, 17.6], [-5.31, 0.7, 17.6], [-5.31, 0.01, 19.64], [-5.31, 3.57, 19.64], [-7.08, 2.87, 20.66], [-7.08, 0.7, 20.66], [-3.54, 0.01, 22.71], [-3.54, 3.57, 22.71], [-5.31, 2.87, 23.73], [-5.31, 0.7, 23.73], [-5.24, 0.03, 25.79], [-5.25, 3.58, 25.79], [-7.07, 2.86, 26.66], [-7.11, 0.71, 26.68], [-3.55, 0.1, 29.12], [-3.51, 3.62, 29.04], [-5.42, 2.9, 29.79], [-5.53, 0.78, 29.76], [-1.77, 5.55, 7.68], [-1.77, 3.54, 7.39], [-3.54, 2.88, 8.32], [-3.54, 0.72, 8.4], [-0.0, 5.71, 10.5], [-0.0, 3.56, 10.44], [-1.77, 2.89, 11.45], [-1.77, 0.71, 11.46], [-1.77, 0.01, 13.51], [-1.77, 3.57, 13.51], [-3.54, 2.87, 14.53], [-3.54, 0.7, 14.53], [-0.0, 0.01, 16.58], [-0.0, 3.57, 16.58], [-1.77, 2.87, 17.6], [-1.77, 0.7, 17.6], [-1.77, 0.01, 19.64], [-1.77, 3.57, 19.64], [-3.54, 2.87, 20.66], [-3.54, 0.7, 20.66], [-0.0, 0.01, 22.71], [-0.0, 3.57, 22.71], [-1.77, 2.87, 23.73], [-1.77, 0.7, 23.73], [-1.81, 0.03, 25.81], [-1.81, 3.58, 25.78], [-3.52, 2.9, 26.91], [-3.53, 0.71, 26.97], [-10.61, 5.7, 28.85], [-10.56, 3.56, 28.67], [-1.6, 2.97, 29.87], [-1.62, 0.83, 29.94], [-8.85, 5.55, 7.68], [-8.85, 3.54, 7.39], [-0.0, 2.88, 8.32], [-0.0, 0.72, 8.4], [-7.08, 5.71, 10.5], [-7.08, 3.56, 10.44], [-8.85, 2.89, 11.45], [-8.85, 0.71, 11.46], [-8.85, 0.01, 13.51], [-8.85, 3.57, 13.51], [-10.62, 2.87, 14.53], [-10.62, 0.7, 14.53], [-7.08, 0.01, 16.58], [-7.08, 3.57, 16.58], [-8.85, 2.87, 17.6], [-8.85, 0.7, 17.6], [-8.85, 0.01, 19.64], [-8.85, 3.57, 19.64], [-10.62, 2.87, 20.66], [-10.62, 0.7, 20.66], [-7.08, 0.01, 22.71], [-7.08, 3.57, 22.71], [-8.85, 2.87, 23.73], [-8.85, 0.7, 23.73], [-8.89, 5.72, 25.72], [-8.86, 3.57, 25.74], [-0.01, 2.85, 26.69], [-10.61, 0.69, 26.82], [-7.17, 5.7, 28.65], [-7.11, 3.55, 28.67], [-8.81, 2.8, 29.73], [-8.84, 0.59, 30.08], [-1.42, 2.88, 52.94], [-4.12, 1.31, 52.64], [-6.74, 2.73, 52.67], [-9.44, 1.26, 52.59], [-3.45, 3.03, 52.88], [-5.9, 1.13, 53.09], [-8.58, 2.9, 52.75], [-0.6, 0.98, 52.94], [-6.64, 0.08, 51.43], [-9.28, 3.95, 51.29], [-1.33, 0.12, 51.36], [-4.02, 3.96, 51.31], [-8.75, 0.1, 51.23], [-0.59, 4.06, 51.4], [-3.34, 0.13, 51.3], [-5.97, 3.81, 51.28], [-1.34, 3.0, 49.7], [-3.97, 1.1, 49.63], [-6.65, 2.94, 49.65], [-9.36, 1.07, 49.62], [-3.47, 3.0, 49.66], [-5.91, 1.16, 49.72], [-8.66, 2.96, 49.64], [-0.7, 0.97, 49.68], [-6.66, 0.13, 48.04], [-9.27, 3.93, 48.04], [-1.34, 0.1, 48.04], [-4.06, 3.92, 48.04], [-8.79, 0.13, 48.04], [-0.58, 4.06, 48.04], [-3.34, 0.09, 48.04], [-6.01, 3.84, 48.04], [-1.35, 2.99, 46.41], [-3.96, 1.07, 46.41], [-6.65, 2.96, 46.41], [-9.37, 1.06, 46.41], [-3.48, 2.99, 46.41], [-5.89, 1.19, 46.41], [-8.65, 2.95, 46.41], [-0.7, 0.97, 46.41], [-6.66, 0.13, 44.78], [-9.27, 3.93, 44.78], [-1.34, 0.1, 44.78], [-4.06, 3.92, 44.78], [-8.79, 0.13, 44.78], [-0.58, 4.06, 44.78], [-3.34, 0.09, 44.78], [-6.01, 3.84, 44.78], [-1.35, 2.99, 43.15], [-3.96, 1.07, 43.15], [-6.65, 2.96, 43.15], [-9.37, 1.06, 43.15], [-3.48, 2.99, 43.15], [-5.89, 1.19, 43.15], [-8.65, 2.95, 43.15], [-0.7, 0.97, 43.15], [-6.66, 0.13, 41.52], [-9.27, 3.93, 41.52], [-1.34, 0.1, 41.52], [-4.06, 3.92, 41.52], [-8.79, 0.13, 41.52], [-0.58, 4.06, 41.52], [-3.34, 0.09, 41.52], [-6.01, 3.84, 41.52], [-1.35, 2.99, 39.89], [-3.96, 1.07, 39.89], [-6.65, 2.96, 39.89], [-9.37, 1.06, 39.89], [-3.48, 2.99, 39.9], [-5.89, 1.19, 39.89], [-8.65, 2.95, 39.89], [-0.7, 0.97, 39.89], [-6.66, 0.13, 38.26], [-9.27, 3.93, 38.26], [-1.34, 0.1, 38.26], [-4.06, 3.92, 38.26], [-8.79, 0.13, 38.27], [-0.58, 4.06, 38.26], [-3.34, 0.09, 38.26], [-6.01, 3.84, 38.26], [-1.35, 2.99, 36.63], [-3.96, 1.07, 36.63], [-6.65, 2.96, 36.63], [-9.37, 1.06, 36.64], [-3.48, 2.99, 36.64], [-5.89, 1.19, 36.63], [-8.65, 2.95, 36.64], [-0.7, 0.97, 36.63], [-6.68, 0.13, 35.0], [-9.28, 3.96, 35.04], [-1.32, 0.1, 34.98], [-4.06, 3.94, 35.11], [-8.8, 0.16, 34.93], [-0.58, 4.05, 34.98], [-3.33, 0.08, 35.07], [-6.01, 3.84, 34.99], [-1.3, 2.98, 33.32], [-4.0, 1.07, 33.49], [-6.68, 2.95, 33.36], [-9.34, 1.13, 33.27], [-3.41, 2.9, 33.55], [-5.93, 1.19, 33.34], [-8.67, 3.02, 33.39], [-0.67, 0.96, 33.29], [-6.39, 0.14, 31.59], [-9.37, 4.06, 31.82], [-1.53, 0.1, 31.74], [-4.08, 4.06, 32.27], [-8.63, 0.18, 31.52], [-0.72, 4.05, 31.6], [-3.41, 0.01, 32.01], [-5.87, 3.77, 31.78]], "relaxed_positions_A": [[-5.31, 5.55, 7.68], [-5.31, 3.54, 7.39], [-7.08, 2.88, 8.32], [-7.08, 0.72, 8.4], [-3.54, 5.71, 10.5], [-3.54, 3.56, 10.44], [-5.31, 2.89, 11.45], [-5.31, 0.71, 11.46], [-5.31, 0.01, 13.51], [-5.31, 3.57, 13.51], [-7.08, 2.87, 14.53], [-7.08, 0.7, 14.53], [-3.54, 0.01, 16.58], [-3.54, 3.57, 16.58], [-5.31, 2.87, 17.6], [-5.31, 0.7, 17.6], [-5.31, 0.01, 19.64], [-5.31, 3.57, 19.64], [-7.08, 2.87, 20.66], [-7.08, 0.7, 20.66], [-3.54, 0.01, 22.71], [-3.54, 3.57, 22.71], [-5.31, 2.87, 23.73], [-5.31, 0.7, 23.73], [-5.25, 0.02, 25.8], [-5.23, 3.57, 25.78], [-7.06, 2.86, 26.66], [-7.11, 0.7, 26.68], [-3.55, 0.11, 29.16], [-3.51, 3.62, 29.06], [-5.44, 2.9, 29.81], [-5.53, 0.77, 29.76], [-1.77, 5.55, 7.68], [-1.77, 3.54, 7.39], [-3.54, 2.88, 8.32], [-3.54, 0.72, 8.4], [-0.0, 5.71, 10.5], [-0.0, 3.56, 10.44], [-1.77, 2.89, 11.45], [-1.77, 0.71, 11.46], [-1.77, 0.01, 13.51], [-1.77, 3.57, 13.51], [-3.54, 2.87, 14.53], [-3.54, 0.7, 14.53], [0.0, 0.01, 16.58], [0.0, 3.57, 16.58], [-1.77, 2.87, 17.6], [-1.77, 0.7, 17.6], [-1.77, 0.01, 19.64], [-1.77, 3.57, 19.64], [-3.54, 2.87, 20.66], [-3.54, 0.7, 20.66], [0.0, 0.01, 22.71], [0.0, 3.57, 22.71], [-1.77, 2.87, 23.73], [-1.77, 0.7, 23.73], [-1.81, 0.03, 25.83], [-1.82, 3.58, 25.77], [-3.52, 2.9, 26.93], [-3.54, 0.71, 26.98], [-10.6, 5.7, 28.87], [-10.56, 3.56, 28.66], [-1.57, 2.97, 29.88], [-1.63, 0.83, 29.94], [-8.85, 5.55, 7.68], [-8.85, 3.54, 7.39], [0.0, 2.88, 8.32], [-0.0, 0.72, 8.4], [-7.08, 5.71, 10.5], [-7.08, 3.56, 10.44], [-8.85, 2.89, 11.45], [-8.85, 0.71, 11.46], [-8.85, 0.01, 13.51], [-8.85, 3.57, 13.51], [-10.62, 2.87, 14.53], [-10.62, 0.7, 14.53], [-7.08, 0.01, 16.58], [-7.08, 3.57, 16.58], [-8.85, 2.87, 17.6], [-8.85, 0.7, 17.6], [-8.85, 0.01, 19.64], [-8.85, 3.57, 19.64], [-10.62, 2.87, 20.66], [-10.62, 0.7, 20.66], [-7.08, 0.01, 22.71], [-7.08, 3.57, 22.71], [-8.85, 2.87, 23.73], [-8.85, 0.7, 23.73], [-8.89, 5.71, 25.73], [-8.85, 3.56, 25.73], [-0.01, 2.85, 26.69], [-10.61, 0.69, 26.82], [-7.19, 5.69, 28.66], [-7.09, 3.55, 28.65], [-8.79, 2.81, 29.75], [-8.84, 0.61, 30.07], [-1.43, 2.9, 52.96], [-4.13, 1.33, 52.66], [-6.75, 2.75, 52.69], [-9.45, 1.27, 52.61], [-3.46, 3.04, 52.9], [-5.91, 1.15, 53.11], [-8.59, 2.92, 52.77], [-0.61, 0.99, 52.96], [-6.65, 0.09, 51.44], [-9.29, 3.97, 51.3], [-1.34, 0.14, 51.38], [-4.03, 3.98, 51.32], [-8.76, 0.11, 51.25], [-0.6, 4.08, 51.41], [-3.35, 0.14, 51.31], [-5.98, 3.83, 51.3], [-1.35, 3.02, 49.72], [-3.98, 1.11, 49.65], [-6.66, 2.96, 49.66], [-9.37, 1.09, 49.64], [-3.48, 3.02, 49.67], [-5.92, 1.18, 49.74], [-8.67, 2.97, 49.66], [-0.71, 0.99, 49.7], [-6.67, 0.15, 48.06], [-9.28, 3.95, 48.06], [-1.35, 0.12, 48.06], [-4.06, 3.94, 48.06], [-8.8, 0.14, 48.06], [-0.59, 4.07, 48.06], [-3.35, 0.11, 48.06], [-6.02, 3.85, 48.06], [-1.36, 3.01, 46.43], [-3.97, 1.09, 46.43], [-6.66, 2.98, 46.43], [-9.38, 1.08, 46.43], [-3.49, 3.0, 46.43], [-5.9, 1.21, 46.43], [-8.66, 2.97, 46.43], [-0.71, 0.99, 46.43], [-6.67, 0.15, 44.8], [-9.28, 3.95, 44.8], [-1.35, 0.12, 44.8], [-4.06, 3.94, 44.8], [-8.8, 0.14, 44.8], [-0.59, 4.07, 44.8], [-3.35, 0.11, 44.8], [-6.02, 3.85, 44.8], [-1.36, 3.01, 43.17], [-3.97, 1.09, 43.17], [-6.66, 2.98, 43.17], [-9.38, 1.08, 43.17], [-3.49, 3.0, 43.17], [-5.9, 1.21, 43.17], [-8.66, 2.97, 43.17], [-0.71, 0.99, 43.17], [-6.67, 0.15, 41.54], [-9.28, 3.95, 41.54], [-1.35, 0.12, 41.54], [-4.06, 3.94, 41.54], [-8.8, 0.14, 41.54], [-0.59, 4.07, 41.54], [-3.35, 0.11, 41.54], [-6.02, 3.85, 41.54], [-1.36, 3.01, 39.91], [-3.97, 1.09, 39.91], [-6.66, 2.98, 39.91], [-9.38, 1.08, 39.91], [-3.49, 3.0, 39.91], [-5.9, 1.21, 39.91], [-8.66, 2.97, 39.91], [-0.71, 0.99, 39.91], [-6.67, 0.15, 38.28], [-9.28, 3.95, 38.28], [-1.35, 0.12, 38.28], [-4.06, 3.94, 38.28], [-8.8, 0.14, 38.28], [-0.59, 4.07, 38.28], [-3.35, 0.11, 38.28], [-6.02, 3.85, 38.28], [-1.36, 3.01, 36.65], [-3.97, 1.09, 36.65], [-6.66, 2.98, 36.65], [-9.38, 1.08, 36.65], [-3.49, 3.0, 36.65], [-5.9, 1.21, 36.65], [-8.66, 2.97, 36.65], [-0.71, 0.99, 36.65], [-6.7, 0.15, 35.0], [-9.3, 3.98, 35.05], [-1.32, 0.12, 34.99], [-4.06, 3.96, 35.11], [-8.82, 0.18, 34.96], [-0.6, 4.07, 35.01], [-3.34, 0.1, 35.09], [-6.02, 3.85, 35.01], [-1.3, 3.0, 33.33], [-4.02, 1.09, 33.5], [-6.7, 2.97, 33.37], [-9.35, 1.15, 33.27], [-3.41, 2.92, 33.57], [-5.95, 1.2, 33.36], [-8.68, 3.05, 33.44], [-0.68, 0.97, 33.31], [-6.43, 0.15, 31.6], [-9.35, 4.04, 31.81], [-1.53, 0.1, 31.75], [-4.09, 4.09, 32.28], [-8.64, 0.2, 31.57], [-0.73, 4.07, 31.62], [-3.42, 0.04, 32.03], [-5.88, 3.79, 31.8]], "largest_force_eV_per_A": 0.038}, "notes_on_the_results": {"warnings": ["r²SCAN all but closes InN's gap, so its edges are less sure."]}, "run_times": ["structure search with the learned potential PET-MAD and D3 (208 atoms): 420 s on 16 vCPUs (AMD EPYC).", "r²SCAN+rVV10 potentials and edges of a bulk crystal in our DFT code, 2 runs (4 to 8 atoms): 4 to 13 s each on 16 vCPUs (AMD EPYC).", "HSE06 band edges of a bulk crystal in our DFT code, 2 runs (4 to 8 atoms): 6 to 9 s each on 16 vCPUs (AMD EPYC, Intel Xeon).", "r²SCAN+rVV10 relaxation of a slab in our DFT code, 3 runs (96 to 208 atoms): 60 to 1,615 s each on 16 vCPUs (AMD EPYC, Intel Xeon).", "r²SCAN+rVV10 single point of a slab in our DFT code, 3 runs (96 to 208 atoms): 32 to 429 s each on 16 vCPUs (AMD EPYC, Intel Xeon)."]}